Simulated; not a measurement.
{"series": "Pairs of an interstitial O with a defect between the sites in bixbyite In2O3, at the charge +2", "what_changes": "the partner", "about": "These values are gathered from the members' own records, and the series may have further members that aren't given here. A pair of members is compared in the methods that have both. The methods disagree on it if two put it in opposite orders, each by more than any stated margin, and it's otherwise too close to tell if one is within that margin. Signs are counted likewise. A percentage is null where the mean size is within the margin. Agreement between methods doesn't show that they're right.", "quantities": [{"quantity": "the relaxation volume with the Fermi level tied to the conduction band's edge, in Å³", "methods_and_checks": ["Plane-wave PAW DFT, from supercells' stresses, with each method on its own lattice. Against measurements, and as a share of their mean size, HSE06 missed the volumes of 12 dopants in Si, Ge, GaAs and diamond by 20% on average, the pressure shifts of 16 levels in Si, Ge, GaAs and InP by 19%, and the traceless dipoles of 6 defects in Si and diamond by 26%, with every clear sign right. Most of those levels' shifts are largely the band's own. No other host was checked, and so no oxide or nitride."], "members": [{"member": "an interstitial H", "note": "In the search this pair lay above its separated parts at every Fermi level, so it isn't bound, and would last only while they can't move.", "HSE06": 26.1, "DD-r²SCAN": 24.8, "r²SCAN": 24.6}, {"member": "an interstitial O", "note": "In the search this pair lay above its separated parts at every Fermi level, so it isn't bound, and would last only while they can't move.", "HSE06": 30.1, "DD-r²SCAN": 28.6, "r²SCAN": 29.4, "HSEsol": 28.4}], "agreement": {"margin": 0.7, "all methods": {"on_each_member's_sign": {"agree": 2, "disagree": 0}, "on_each_pair's_order": {"agree": 1, "disagree": 0}}, "DD-r²SCAN against HSE06": {"on_each_member's_sign": {"agree": 2, "disagree": 0}, "on_each_pair's_order": {"agree": 1, "disagree": 0}, "mean_difference": -1.4, "mean_absolute_difference_as_percent_of_the_mean_size": 5.0, "mean_absolute_difference_in_changes_between_members_as_percent_of_their_mean_size": 5.0}, "r²SCAN against HSE06": {"on_each_member's_sign": {"agree": 2, "disagree": 0}, "on_each_pair's_order": {"agree": 1, "disagree": 0}, "mean_difference": -1.1, "mean_absolute_difference_as_percent_of_the_mean_size": 3.9, "mean_absolute_difference_in_changes_between_members_as_percent_of_their_mean_size": 20.0}}}]}